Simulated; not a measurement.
{"material": "P-4m2 Ga₂AsP(100) [zincblende (110)] on Pm-3m LaAlO₃(110)", "family": "junctions of semiconductors and insulators", "design": {"substrate": "LaAlO3 Pm-3m", "film": "Ga2AsP", "fit": 1}, "method": "One abrupt interface between two stoichiometric slabs in vacuum, at 0 K, with the film strained to the substrate. Indices are on the axes of each space group's standard setting. Each crystal was relaxed beforehand in r²SCAN+rVV10 in VASP. The learned potential PET-MAD ranked its faces and endings, and with D3 chose the arrangement, and but for magnetic metals and some other magnets set the film's thinning and inner displacements and each slab's far face, which DFT holds as they are. r²SCAN+rVV10 in our DFT code (PAW, 480 eV, dipole correction) relaxed up to 6 Å on each side of the interface, and the same atoms of each slab alone, for up to three pairs of endings. The values are those of the pair with the highest work of separation less the cost of its two cuts, which is the potential's less what the bare slabs gain in DFT. Band edges are those of the unstrained bulk crystals in HSE06, plus any spin–orbit shift from r²SCAN in VASP, lined up by the atoms' potentials in each slab's middle, and followed to the interface along any field there.", "check_against_measurements": {"summary": "The valence offsets were compared with published measurements on 103 pairs, whatever face was measured, and the conduction offsets on 40, many of them derived from measured gaps. They were 0.91 and 0.93 eV off (root mean square). Half of the valence offsets were within 0.38 eV, but 19 missed by over 1 eV, and the worst by 3.9 eV. Sorted afterwards, those with a face that is said to be made neutral by a partly filled plane, or with a warning of a field, did no better than predicting no change, and those with a gap of over 6 eV were about 1.2 eV off. The work and the dipole are unchecked. About a fifth of the library was added after this comparison: most of its magnets, ordered alloys and semimetals, every crystal of over 24 atoms, and those with Pr, Nd or a noble gas.", "properties": {"valence offset": {"bar": "missed, with a mean error in a change of 0.92 eV, against a bar of 0.35 and 1.76 for predicting no change", "least_change_taken_as_resolved": "0.95 eV"}, "conduction offset": {"bar": "missed, with a mean error in a change of 0.70 eV, against a bar of 0.35 and 1.42 for predicting no change", "least_change_taken_as_resolved": "0.95 eV"}}}, "warnings": ["Under this face, Ga₂AsP's ordered cell has planes with unlike shares of As and P, where a random alloy's are alike. So its bare levels and the values belong to this ordering and ending, and needn't be the alloy's.", "Ga₂AsP is a small ordered cell, which stands for a crystal whose mixed atoms are usually disordered. Its gap and band edges may differ from a random one's by a few tenths of an eV.", "Nothing tests how far the two crystals would react in time, or whether this interface could be grown. Other faces, endings or oxygen contents can give very different values."], "caution": "Some of these results are doubtful; see the notes after them.", "substrate": {"formula": "LaAlO3", "space_group": "Pm-3m", "lattice_lengths_A": [3.775, 3.775, 3.775], "face": "(110)", "cells_in_the_ending": 1, "outer_planes_before_relaxing": "O, LaAlO at 1.3 Å, O₂ at 2.7 Å (the cut goes through a plane of O₂, and leaves it partly filled, with O)", "on_the_relaxed_bare_face": "each element's outermost atom lies at a depth of 0.0 Å for O, 0.9 Å for La and 1.1 Å for Al", "hse06_gap_eV": 4.87, "r2scan_rvv10_gap_without_spin_orbit_coupling_eV": 4.0, "spin_orbit_coupling_included": true, "bare_ionisation_energy_eV": 7.39, "bare_electron_affinity_eV": 2.53}, "film": {"formula": "Ga2AsP", "space_group": "P-4m2", "lattice_lengths_A": [3.912, 3.912, 5.561], "face": "(100)", "cells_in_the_ending": 1, "outer_planes_before_relaxing": "GaP, GaAs at 2.0 Å", "on_the_relaxed_bare_face": "each element's outermost atom lies at a depth of 0.0 Å for P, 0.6 Å for Ga and 2.2 Å for As", "note": "The lattice lengths are the unstrained crystal's, and the bare levels the strained film's.", "hse06_gap_eV": 1.76, "r2scan_rvv10_gap_without_spin_orbit_coupling_eV": 1.45, "spin_orbit_coupling_included": true, "bare_ionisation_energy_eV": 5.3, "bare_electron_affinity_eV": 3.54}, "fit": "1 cell of Ga₂AsP(100) on 1 of LaAlO₃(110), with [010] along [001], in 20.2 Å² and 59 atoms; the film is strained by −3.5% and −4.0% in the plane and +2.4% along its normal", "values": {"valence_offset_eV": 3.73, "conduction_offset_eV": 0.63, "work_of_separation_J_per_m2": 1.57, "shortest_distance_across_A": 1.96, "interface_dipole_eV": 1.64, "alignment": "staggered (type II), with the lower conduction edge in LaAlO₃ and the higher valence edge in Ga₂AsP"}, "standard_errors": {}, "definitions": {"valence_offset_eV": "The film's valence edge less the substrate's.", "conduction_offset_eV": "The film's conduction edge less the substrate's.", "work_of_separation_J_per_m2": "The energy to part the interface into two relaxed slabs, with the film still strained.", "shortest_distance_across_A": "The shortest distance between an atom of the substrate and one of the film.", "interface_dipole_eV": "How far joining raises the film's levels against the substrate's, from where a common vacuum level puts them."}, "search": ["the learned potential PET-MAD, with D3's dispersion, relaxed 32 placings of 2 pairs of endings, and has a work of separation of 1.67 J/m² for this one", "LaAlO₃ ends, before relaxing and in one cell of its face, in O, LaAlO at 1.3 Å, O₂ at 2.7 Å (the cut goes through a plane of O₂, and leaves it partly filled, with O)", "Ga₂AsP ends, before relaxing and in one cell of its face, in GaP, GaAs at 2.0 Å", "Ga₂AsP's indices are on its ordered cell's axes, and its (100) is the (110) face of its parent zincblende"], "other_endings": ["in the same DFT with Ga₂AsP ending in GaAs, GaP at 2.0 Å, which ranks 0.16 J/m² behind: valence offset +3.72 eV, conduction offset +0.61 eV, dipole +1.61 eV and work of separation 1.41 J/m², with a bare ionisation energy of 5.29 eV for Ga₂AsP and Ga–O nearest across (its joined cell's furthest atom, of O, moved 0.30 Å)"], "bonding": "shortest distance across 1.96 Å (Ga–O, the film's atom first); contacts within 1.17 times their covalent radii and 0.7 Å of both atoms' shortest: Ga–O 5.0 per nm² at 1.96 Å, P–La 5.0 per nm² at 3.08 Å", "structure": {"cell_A": [[3.775, 0.0, 0.0], [0.0, 5.338, 0.0], [0.0, 0.0, 56.0]], "symbols": "O La Al O O O La Al O O O La Al O O O La Al O O O La Al O O O La Al O O O La Al O O Ga As Ga P Ga As Ga P Ga As Ga P Ga As Ga P Ga As Ga P Ga As Ga P", "substrate_atoms": 35, "positions_from_the_learned_potential_A": [[1.89, 4.32, 6.93], [0.0, 5.28, 7.89], [1.89, 2.82, 8.0], [0.0, 2.53, 7.83], [1.89, 1.28, 9.14], [1.89, 3.9, 9.45], [3.77, 2.65, 10.64], [1.89, 0.0, 10.61], [0.0, 0.02, 10.61], [1.89, 4.06, 12.02], [1.89, 1.38, 11.9], [0.0, 0.0, 13.29], [1.89, 2.67, 13.29], [0.0, 2.67, 13.29], [1.89, 1.33, 14.62], [1.89, 4.0, 14.62], [0.0, 2.67, 15.96], [1.89, 0.0, 15.96], [0.0, 0.0, 15.96], [1.89, 4.0, 17.29], [1.89, 1.33, 17.29], [0.0, 0.0, 18.63], [1.89, 2.67, 18.63], [0.0, 2.67, 18.63], [1.89, 1.39, 20.05], [1.89, 4.05, 19.92], [3.77, 2.68, 21.24], [1.89, 5.33, 21.32], [0.0, 0.02, 21.31], [1.89, 3.89, 22.48], [1.89, 1.12, 22.89], [0.0, 5.2, 24.06], [1.89, 2.69, 23.82], [0.0, 2.61, 23.8], [1.89, 3.96, 25.14], [0.0, 0.04, 48.3], [1.89, 4.18, 49.07], [1.9, 3.06, 46.88], [0.01, 1.71, 46.69], [0.01, 0.45, 44.71], [1.9, 4.35, 44.78], [1.9, 3.05, 42.75], [0.01, 1.71, 42.75], [0.01, 0.47, 40.74], [1.9, 4.38, 40.74], [1.9, 3.05, 38.74], [0.01, 1.71, 38.74], [0.01, 0.47, 36.74], [1.9, 4.38, 36.74], [1.9, 3.05, 34.73], [0.01, 1.71, 34.73], [0.01, 0.47, 32.73], [1.9, 4.38, 32.73], [1.9, 3.05, 30.72], [0.01, 1.71, 30.75], [0.01, 0.5, 28.72], [1.89, 4.39, 28.74], [1.9, 2.96, 26.81], [0.01, 1.59, 26.68]], "relaxed_positions_A": [[1.89, 4.32, 6.93], [0.0, 5.28, 7.89], [1.89, 2.82, 8.0], [0.0, 2.53, 7.83], [1.89, 1.28, 9.14], [1.89, 3.9, 9.45], [3.77, 2.65, 10.64], [1.89, 0.0, 10.61], [0.0, 0.02, 10.61], [1.89, 4.06, 12.02], [1.89, 1.38, 11.9], [0.0, 0.0, 13.29], [1.89, 2.67, 13.29], [0.0, 2.67, 13.29], [1.89, 1.33, 14.62], [1.89, 4.0, 14.62], [0.0, 2.67, 15.96], [1.89, 0.0, 15.96], [0.0, 0.0, 15.96], [1.89, 4.0, 17.29], [1.89, 1.33, 17.29], [0.0, 0.0, 18.63], [1.89, 2.67, 18.63], [0.0, 2.67, 18.63], [1.89, 1.4, 20.04], [1.89, 4.07, 19.9], [3.77, 2.67, 21.26], [1.89, 5.33, 21.32], [-0.0, 0.03, 21.3], [1.89, 3.88, 22.47], [1.89, 1.13, 22.89], [0.0, 5.22, 24.1], [1.89, 2.71, 23.83], [0.0, 2.62, 23.8], [1.89, 3.99, 25.14], [0.0, 0.02, 48.32], [1.89, 4.17, 49.1], [1.89, 3.04, 46.9], [0.01, 1.69, 46.72], [0.01, 0.43, 44.73], [1.89, 4.33, 44.81], [1.9, 3.04, 42.77], [0.01, 1.7, 42.77], [0.01, 0.45, 40.77], [1.89, 4.37, 40.77], [1.9, 3.04, 38.77], [0.01, 1.7, 38.76], [0.01, 0.45, 36.76], [1.89, 4.37, 36.76], [1.9, 3.04, 34.76], [0.01, 1.7, 34.76], [0.01, 0.45, 32.76], [1.89, 4.37, 32.76], [1.89, 3.04, 30.75], [0.01, 1.7, 30.76], [0.01, 0.5, 28.73], [1.89, 4.38, 28.75], [1.89, 2.97, 26.82], [0.01, 1.58, 26.67]], "largest_force_eV_per_A": 0.053}, "notes_on_the_results": {"warnings": ["LaAlO₃'s bare levels, and so the dipole, are those of its partly filled plane, and may be far from a real surface's. So may the line-up, where the crystals hardly bond."]}, "run_times": ["structure search with the learned potential PET-MAD and D3 (59 atoms): 221 s on 16 vCPUs (Intel Xeon).", "r²SCAN+rVV10 potentials and edges of a bulk crystal in our DFT code, 2 runs (4 to 5 atoms): 4 to 7 s each on 16 vCPUs (AMD EPYC, Intel Xeon).", "HSE06 band edges of a bulk crystal in our DFT code, 2 runs (4 to 5 atoms): 5 to 6 s each on 16 vCPUs (AMD EPYC).", "r²SCAN+rVV10 relaxation of a slab in our DFT code, 5 runs (24 to 59 atoms): 38 to 214 s each on 16 vCPUs (Intel Xeon).", "r²SCAN+rVV10 single point of a slab in our DFT code, 5 runs (24 to 59 atoms): 14 to 86 s each on 16 vCPUs (AMD EPYC, Intel Xeon)."]}